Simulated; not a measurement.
{"series": "Thermal ALD on RuAl(100) with Al(CH3)3", "what_changes": "the metal's precursor", "about": "These values are gathered from the members' own records, and the series may have further members that aren't given here. A pair of members is compared in the methods that have both. The methods disagree on it if two put it in opposite orders, each by more than any stated margin, and it's otherwise too close to tell if one is within that margin. Signs are counted likewise. A percentage is null where the mean size is within the margin. Agreement between methods doesn't show that they're right.", "quantities": [{"quantity": "the lowest temperature at which the film grows, limited or not, in K", "methods_and_checks": ["Our own mean-field simulations of thermal ALD on one face of the film, every 25 °C from 50 to 650 °C, with rate constants from plane-wave DFT: rev-vdW-DF2's structures and vibrations, and each functional's single points. Doses are 10 Pa of the precursor for 2 s and 100 Pa of each co-reactant for 10 s. optB88-vdW is close kin to rev-vdW-DF2, and RPBE has no dispersion, which can give a molecule a false barrier to landing. The model has only the film's own surface and buries free carbon only where a quantity says so, so it can miss the decomposition that ends a real window. It assumes that by-products never return, so that an uphill cycle can run, that a dose of Si or B limits itself, and that just one layer of a compound film can react in a cycle, and mixes freely. It also assumes that H and a co-reactant's own species don't crowd the precursor's, though in DFT's layers they do. Many windows rest on that, so a note gives rev-vdW-DF2's value with shared crowding where it differs. Each cycle has its own list of steps, whose choice can change a carbon-bearing precursor's growth hundreds of times, and decide whether there is any. A full layer can jam, since a step's products need their whole size in it, which can give a false lack of growth. Growth can be very sensitive to those sizes: making one residue 7% smaller cut one cycle's a hundredfold, and giving fragments that differ only in H their own sizes, in place of one, moved some onsets by over 200 K, in several functionals alike. Growth counts as the film's where it's near its composition, the precursor doesn't go on depositing with its residues, and no one foreign solid stays favoured, with over one atom a nm² of its foreign elements on the face, through all the doses (in unlimited growth, the precursor's) of the last cycle, or of most of the last ones where they swing. One usually is after some dose, so a real film may be impure. Growth doesn't count as self-limited where a longer dose of the precursor, or of a co-reactant with Al or Zn, was found to raise the deposit steeply, to several layers. All four functionals put every checked deposition from a halide, a carbonyl or RuO4 too far uphill, by about half of its enthalpy's mean size, so a lack of growth, or etching, may be false even where they agree. This model missed our pass mark against published processes (70% of each outcome right, and temperatures within 50 K, better than guessing their median and 75% in order). So did an earlier version, whose cases guided its changes. It ran at its own doses, on flat faces, and is fitted to no case, but wasn't built blind to any. Growth counted, self-limited or not, at any temperature that the paper tried, unless one foreign solid stayed favoured. The figures are rev-vdW-DF2's. Its new cases are too few for a pass. Of 6 processes that grew the metal, it grew it in 3, but all of those are just old cases with one more dose. In 6 that grew an oxide or a nitride, it grew no metal, but nothing else either. For 7 precursors, its temperatures of decomposition were a mean 219 K from the published ones (42% of the absolute temperature; +162 K with its sign), or 120 K (23%; +40 K) if their carbon can become graphite, against 85 K for guessing their median. Many of the published ones are only upper bounds, and one is disputed. On the old cases, which are no test of the changes, it grew the metal in 19 of the 24 that did (RPBE in 4, and rev-vdW-DF2 in 2 if every adsorbate crowds every other), and wrongly in 3 of the 11 that didn't. It was off by 78 K (16%; +58 K) in 18 lowest reported temperatures of growth, against 47 K for guessing, and by 267 K (50%; +255 K) in 8 of decomposition, or 126 K (24%; +37 K) with graphite, against 86 K. Temperatures outside 50 to 650 °C count as those ends, and without graphite 9 of the 15 precursors didn't decompose below 650 °C. Most of the processes that grew the metal burn the ligands of Ru, Rh or Ir, and none confirms the model's growth from a chloride, or of a silicide or an aluminide. The model also missed our pass mark on published processes for Co, Cu, Ni, Pt, W and four nitrides, with no silicide or aluminide among them. They were listed beforehand, but the model was then changed after runs on closely related cycles, and a few weren't calculated. In rev-vdW-DF2 it grew the metal in 13 of 15 that did (7 if every adsorbate crowds every other, and 4 in RPBE), though two of those were only a Cu precursor's own decomposition. The count stayed at 13 until more of nitrogen's steps were added, which made it 14, but that came after these results had been seen, so the gain is no test. It grew the metal in just 2 of 12 more that had been set aside as poorer tests. It grew a conducting nitride in 2 of 10 that did, and only from 450 °C. Of 28 that gave an oxide, another nitride or nothing, it wrongly grew the conductor in 11 (4 with that crowding), and nothing in 14. With O₂ or O₃ as the only co-reactant, all 12 processes of Co, Cu, Ni and W really gave oxides, but it gave the metal in 7. It was off by a mean 122 K (23% of the absolute temperature; +89 K with its sign) in 11 lowest reported temperatures of growth, most of all on the nitrides, against 79 K for guessing their median. In 11 temperatures of decomposition, many only bounds and none on Cu or Ni, it was off by 264 K (51%; +264 K), or 135 K (26%; +84 K) with graphite, against 66 K. Those figures count as 650 °C the 2 that didn't grow below that, and the 7 that didn't decompose (1 with graphite)."], "members": [{"member": "Ru(C6H6)(chd)", "note": "None up to 923 K in rev-vdW-DF2, r²SCAN+rVV10, optB88-vdW and RPBE. Any metal from the precursor by itself grows at this compound face's rates, though it would soon cover the face, so such growth may be false. The precursor's carbon has no sink in the model's main runs, so any that stays shuts the face, and limits the growth by assumption. A lack of deposition by the precursor alone, or a window's upper end, is therefore no sign that it's stable. In the other limit, if its carbon can also become graphite with no barrier, which may be too easy, the precursor alone first goes on depositing at 475 °C in rev-vdW-DF2. Only bare C atoms and chains become graphite, so any other fragments can jam the face, and delay that by over 100 K."}, {"member": "Ru(CO)5", "note": "None up to 923 K in rev-vdW-DF2, r²SCAN+rVV10, optB88-vdW and RPBE. The cycles already deposit from 798 K in RPBE (solid C), and only the favouring of that solid keeps this from counting. How much of it would form wasn't calculated. Any metal from the precursor by itself grows at this compound face's rates, though it would soon cover the face, so such growth may be false. The precursor's carbon has no sink in the model's main runs, so any that stays shuts the face, and limits the growth by assumption. A lack of deposition by the precursor alone, or a window's upper end, is therefore no sign that it's stable. In the other limit, if its carbon can also become graphite with no barrier, which may be too easy, the precursor alone first goes on depositing at 425 °C in rev-vdW-DF2. Only bare C atoms and chains become graphite, so any other fragments can jam the face, and delay that by over 100 K."}, {"member": "Ru(EtCp)2", "note": "None up to 923 K in rev-vdW-DF2, r²SCAN+rVV10, optB88-vdW and RPBE. Its outcome depends on steps whose tops weren't found. The precursor's carbon has no sink in the model's main runs, so any that stays shuts the face, and limits the growth by assumption. A lack of deposition by the precursor alone, or a window's upper end, is therefore no sign that it's stable. In the other limit, if its carbon can also become graphite with no barrier, which may be too easy, the precursor alone still stops up to 650 °C in rev-vdW-DF2. Other residues, or fragments that don't reach bare C, can still shut the face, so that is no sign of stability either."}, {"member": "Ru(Me-amd)2(CO)2", "note": "None up to 923 K in rev-vdW-DF2, r²SCAN+rVV10, optB88-vdW and RPBE. Its outcome depends on steps whose tops weren't found. Any metal from the precursor by itself grows at this compound face's rates, though it would soon cover the face, so such growth may be false. As the precursor lands, a ligand already lets go of much of its hold on the metal, so its binding includes that, and its first barriers aren't those of the whole molecule. Whether a search finds such a form is partly chance, and can make similar precursors' binding differ by over 2 eV. The precursor's carbon has no sink in the model's main runs, so any that stays shuts the face, and limits the growth by assumption. A lack of deposition by the precursor alone, or a window's upper end, is therefore no sign that it's stable. In the other limit, if its carbon can also become graphite with no barrier, which may be too easy, the precursor alone first goes on depositing at 400 °C in rev-vdW-DF2. Only bare C atoms and chains become graphite, so any other fragments can jam the face, and delay that by over 100 K."}, {"member": "Ru(acac)2(CO)2", "note": "None up to 923 K in rev-vdW-DF2, r²SCAN+rVV10, optB88-vdW and RPBE. As the precursor lands, a ligand already lets go of much of its hold on the metal, so its binding includes that, and its first barriers aren't those of the whole molecule. Whether a search finds such a form is partly chance, and can make similar precursors' binding differ by over 2 eV. The precursor's carbon has no sink in the model's main runs, so any that stays shuts the face, and limits the growth by assumption. A lack of deposition by the precursor alone, or a window's upper end, is therefore no sign that it's stable. In the other limit, if its carbon can also become graphite with no barrier, which may be too easy, the precursor alone still stops up to 650 °C in rev-vdW-DF2. Other residues, or fragments that don't reach bare C, can still shut the face, so that is no sign of stability either. Near or below the simulated amounts of O*, DFT's layers rebuild the face or react, so their saturation is unsure, and a real face may go on reacting."}, {"member": "Ru(acac)3", "note": "None up to 923 K in rev-vdW-DF2, r²SCAN+rVV10, optB88-vdW and RPBE. The precursor's carbon has no sink in the model's main runs, so any that stays shuts the face, and limits the growth by assumption. A lack of deposition by the precursor alone, or a window's upper end, is therefore no sign that it's stable. In the other limit, if its carbon can also become graphite with no barrier, which may be too easy, the precursor alone still stops up to 650 °C in rev-vdW-DF2. Other residues, or fragments that don't reach bare C, can still shut the face, so that is no sign of stability either. Near or below the simulated amounts of O*, DFT's layers rebuild the face or react, so their saturation is unsure, and a real face may go on reacting."}, {"member": "Ru(chd)(CO)3", "note": "None up to 923 K in rev-vdW-DF2, r²SCAN+rVV10, optB88-vdW and RPBE. Any metal from the precursor by itself grows at this compound face's rates, though it would soon cover the face, so such growth may be false. The precursor's carbon has no sink in the model's main runs, so any that stays shuts the face, and limits the growth by assumption. A lack of deposition by the precursor alone, or a window's upper end, is therefore no sign that it's stable. In the other limit, if its carbon can also become graphite with no barrier, which may be too easy, the precursor alone first goes on depositing at 425 °C in rev-vdW-DF2. Only bare C atoms and chains become graphite, so any other fragments can jam the face, and delay that by over 100 K."}, {"member": "Ru(dmbd)(CO)3", "note": "None up to 923 K in rev-vdW-DF2, r²SCAN+rVV10, optB88-vdW and RPBE. Any metal from the precursor by itself grows at this compound face's rates, though it would soon cover the face, so such growth may be false. The precursor's carbon has no sink in the model's main runs, so any that stays shuts the face, and limits the growth by assumption. A lack of deposition by the precursor alone, or a window's upper end, is therefore no sign that it's stable. In the other limit, if its carbon can also become graphite with no barrier, which may be too easy, the precursor alone first goes on depositing at 425 °C in rev-vdW-DF2. Only bare C atoms and chains become graphite, so any other fragments can jam the face, and delay that by over 100 K."}, {"member": "Ru(tmm)(CO)3", "note": "None up to 923 K in rev-vdW-DF2, r²SCAN+rVV10, optB88-vdW and RPBE. Any metal from the precursor by itself grows at this compound face's rates, though it would soon cover the face, so such growth may be false. The precursor's carbon has no sink in the model's main runs, so any that stays shuts the face, and limits the growth by assumption. A lack of deposition by the precursor alone, or a window's upper end, is therefore no sign that it's stable. In the other limit, if its carbon can also become graphite with no barrier, which may be too easy, the precursor alone first goes on depositing at 400 °C in rev-vdW-DF2. Only bare C atoms and chains become graphite, so any other fragments can jam the face, and delay that by over 100 K."}, {"member": "Ru3(CO)12", "note": "None up to 923 K in rev-vdW-DF2, r²SCAN+rVV10, optB88-vdW and RPBE. The cycles already deposit from 773 K in RPBE (solid C), and only the favouring of that solid keeps this from counting. How much of it would form wasn't calculated. Any metal from the precursor by itself grows at this compound face's rates, though it would soon cover the face, so such growth may be false. The precursor's carbon has no sink in the model's main runs, so any that stays shuts the face, and limits the growth by assumption. A lack of deposition by the precursor alone, or a window's upper end, is therefore no sign that it's stable. In the other limit, if its carbon can also become graphite with no barrier, which may be too easy, the precursor alone first goes on depositing at 425 °C in rev-vdW-DF2. Only bare C atoms and chains become graphite, so any other fragments can jam the face, and delay that by over 100 K."}, {"member": "RuCl4", "note": "None up to 923 K in RPBE. With shared crowding, 798 K. At 300 °C rev-vdW-DF2 favours solid C after Al(CH3)3, by 1.00 eV an atom. The model keeps such atoms on top, for another dose to remove, so a real film may be less pure, or that solid. Any metal from the precursor by itself grows at this compound face's rates, though it would soon cover the face, so such growth may be false. RuCl3 (which is assumed to be as volatile as RuI3) leaves as fast as its vapour pressure in the model allows at 400 to 600 °C in rev-vdW-DF2; 350 to 600 °C in r²SCAN+rVV10; 425 to 650 °C in optB88-vdW. That rate is an upper bound, and the pressure can be several powers of ten off, so any etching, onset or end of growth there is unsure. Each functional takes free RuCl4 at its own lowest spin, with 0 unpaired electrons in rev-vdW-DF2, but 4 in r²SCAN+rVV10. On the face they all began from rev-vdW-DF2's spin, so one that favours another may bind it too weakly, by up to several tenths of an eV. In rev-vdW-DF2 at 325 to 400 °C a dose converts or removes nearly all of the main solid in the one layer within reach, so with a deeper reach it might go on."}, {"member": "RuCp2", "note": "None up to 923 K in rev-vdW-DF2, r²SCAN+rVV10, optB88-vdW and RPBE. The precursor's carbon has no sink in the model's main runs, so any that stays shuts the face, and limits the growth by assumption. A lack of deposition by the precursor alone, or a window's upper end, is therefore no sign that it's stable. In the other limit, if its carbon can also become graphite with no barrier, which may be too easy, the precursor alone first goes on depositing at 525 °C in rev-vdW-DF2. Only bare C atoms and chains become graphite, so any other fragments can jam the face, and delay that by over 100 K."}, {"member": "RuF5", "note": "None up to 923 K in r²SCAN+rVV10 and RPBE. With shared crowding, none. At 300 °C rev-vdW-DF2 favours solid AlF3 after RuF5, by 1.85 eV an atom; and C after Al(CH3)3, by 1.00 eV an atom. The model keeps such atoms on top, for another dose to remove, so a real film may be less pure, or that solid. AlF or AlF3 or RuF4 (which is assumed to be as volatile as RhF4) leaves as fast as its vapour pressure in the model allows at 375 to 475 °C in rev-vdW-DF2; 150 to 175, 225 and 450 to 650 °C in r²SCAN+rVV10; 150 to 175, 400 to 425 and 475 to 550 °C in optB88-vdW. That rate is an upper bound, and the pressure can be several powers of ten off, so any etching, onset or end of growth there is unsure. In rev-vdW-DF2 at 300 °C more of the metal goes into Ru2Al3 than into RuAl. It counts as the film because the whole deposit is within 9 at.% of its composition. At 400 °C in rev-vdW-DF2 the cycles don't settle, but swing, and their mean is given. Such swings need the model's uniform layer, and may not be real. In rev-vdW-DF2 at 300 to 400 °C a dose converts or removes nearly all of the main solid in the one layer within reach, so with a deeper reach it might go on. Near or below the simulated amounts of F*, DFT's layers rebuild the face or react, so their saturation is unsure, and a real face may go on reacting.", "optB88-vdW": 548.0}, {"member": "RuH2(PF3)4", "note": "None up to 923 K in rev-vdW-DF2, r²SCAN+rVV10, optB88-vdW and RPBE. Any metal from the precursor by itself grows at this compound face's rates, though it would soon cover the face, so such growth may be false. AlF3 leaves as fast as its vapour pressure in the model allows at 425 °C in optB88-vdW. That rate is an upper bound, and the pressure can be several powers of ten off, so any etching, onset or end of growth there is unsure."}, {"member": "RuO4", "note": "None up to 923 K in rev-vdW-DF2, r²SCAN+rVV10, optB88-vdW and RPBE. Near or below the simulated amounts of O*, DFT's layers rebuild the face or react, so their saturation is unsure, and a real face may go on reacting."}, {"member": "[RuCl2(CO)3]2", "note": "None up to 923 K in rev-vdW-DF2, r²SCAN+rVV10, optB88-vdW and RPBE. Any metal from the precursor by itself grows at this compound face's rates, though it would soon cover the face, so such growth may be false. The precursor's carbon has no sink in the model's main runs, so any that stays shuts the face, and limits the growth by assumption. A lack of deposition by the precursor alone, or a window's upper end, is therefore no sign that it's stable. In the other limit, if its carbon can also become graphite with no barrier, which may be too easy, the precursor alone first goes on depositing at 475 °C in rev-vdW-DF2. Only bare C atoms and chains become graphite, so any other fragments can jam the face, and delay that by over 100 K. In rev-vdW-DF2 at 350 to 375 °C a dose converts or removes nearly all of the main solid in the one layer within reach, so with a deeper reach it might go on."}]}, {"quantity": "the lowest temperature at which the precursor by itself goes on depositing its metal, or a carbide, nitride, oxide or phosphide of it, in K", "methods_and_checks": ["Our own mean-field simulations of thermal ALD on one face of the film, every 25 °C from 50 to 650 °C, with rate constants from plane-wave DFT: rev-vdW-DF2's structures and vibrations, and each functional's single points. Doses are 10 Pa of the precursor for 2 s and 100 Pa of each co-reactant for 10 s. optB88-vdW is close kin to rev-vdW-DF2, and RPBE has no dispersion, which can give a molecule a false barrier to landing. The model has only the film's own surface and buries free carbon only where a quantity says so, so it can miss the decomposition that ends a real window. It assumes that by-products never return, so that an uphill cycle can run, that a dose of Si or B limits itself, and that just one layer of a compound film can react in a cycle, and mixes freely. It also assumes that H and a co-reactant's own species don't crowd the precursor's, though in DFT's layers they do. Many windows rest on that, so a note gives rev-vdW-DF2's value with shared crowding where it differs. Each cycle has its own list of steps, whose choice can change a carbon-bearing precursor's growth hundreds of times, and decide whether there is any. A full layer can jam, since a step's products need their whole size in it, which can give a false lack of growth. Growth can be very sensitive to those sizes: making one residue 7% smaller cut one cycle's a hundredfold, and giving fragments that differ only in H their own sizes, in place of one, moved some onsets by over 200 K, in several functionals alike. Growth counts as the film's where it's near its composition, the precursor doesn't go on depositing with its residues, and no one foreign solid stays favoured, with over one atom a nm² of its foreign elements on the face, through all the doses (in unlimited growth, the precursor's) of the last cycle, or of most of the last ones where they swing. One usually is after some dose, so a real film may be impure. Growth doesn't count as self-limited where a longer dose of the precursor, or of a co-reactant with Al or Zn, was found to raise the deposit steeply, to several layers. All four functionals put every checked deposition from a halide, a carbonyl or RuO4 too far uphill, by about half of its enthalpy's mean size, so a lack of growth, or etching, may be false even where they agree. This model missed our pass mark against published processes (70% of each outcome right, and temperatures within 50 K, better than guessing their median and 75% in order). So did an earlier version, whose cases guided its changes. It ran at its own doses, on flat faces, and is fitted to no case, but wasn't built blind to any. Growth counted, self-limited or not, at any temperature that the paper tried, unless one foreign solid stayed favoured. The figures are rev-vdW-DF2's. Its new cases are too few for a pass. Of 6 processes that grew the metal, it grew it in 3, but all of those are just old cases with one more dose. In 6 that grew an oxide or a nitride, it grew no metal, but nothing else either. For 7 precursors, its temperatures of decomposition were a mean 219 K from the published ones (42% of the absolute temperature; +162 K with its sign), or 120 K (23%; +40 K) if their carbon can become graphite, against 85 K for guessing their median. Many of the published ones are only upper bounds, and one is disputed. On the old cases, which are no test of the changes, it grew the metal in 19 of the 24 that did (RPBE in 4, and rev-vdW-DF2 in 2 if every adsorbate crowds every other), and wrongly in 3 of the 11 that didn't. It was off by 78 K (16%; +58 K) in 18 lowest reported temperatures of growth, against 47 K for guessing, and by 267 K (50%; +255 K) in 8 of decomposition, or 126 K (24%; +37 K) with graphite, against 86 K. Temperatures outside 50 to 650 °C count as those ends, and without graphite 9 of the 15 precursors didn't decompose below 650 °C. Most of the processes that grew the metal burn the ligands of Ru, Rh or Ir, and none confirms the model's growth from a chloride, or of a silicide or an aluminide. The model also missed our pass mark on published processes for Co, Cu, Ni, Pt, W and four nitrides, with no silicide or aluminide among them. They were listed beforehand, but the model was then changed after runs on closely related cycles, and a few weren't calculated. In rev-vdW-DF2 it grew the metal in 13 of 15 that did (7 if every adsorbate crowds every other, and 4 in RPBE), though two of those were only a Cu precursor's own decomposition. The count stayed at 13 until more of nitrogen's steps were added, which made it 14, but that came after these results had been seen, so the gain is no test. It grew the metal in just 2 of 12 more that had been set aside as poorer tests. It grew a conducting nitride in 2 of 10 that did, and only from 450 °C. Of 28 that gave an oxide, another nitride or nothing, it wrongly grew the conductor in 11 (4 with that crowding), and nothing in 14. With O₂ or O₃ as the only co-reactant, all 12 processes of Co, Cu, Ni and W really gave oxides, but it gave the metal in 7. It was off by a mean 122 K (23% of the absolute temperature; +89 K with its sign) in 11 lowest reported temperatures of growth, most of all on the nitrides, against 79 K for guessing their median. In 11 temperatures of decomposition, many only bounds and none on Cu or Ni, it was off by 264 K (51%; +264 K), or 135 K (26%; +84 K) with graphite, against 66 K. Those figures count as 650 °C the 2 that didn't grow below that, and the 7 that didn't decompose (1 with graphite)."], "members": [{"member": "Ru(C6H6)(chd)", "note": "No temperature can be given in r²SCAN+rVV10 and RPBE. Any metal from the precursor by itself grows at this compound face's rates, though it would soon cover the face, so such growth may be false. The precursor's carbon has no sink in the model's main runs, so any that stays shuts the face, and limits the growth by assumption. A lack of deposition by the precursor alone, or a window's upper end, is therefore no sign that it's stable. In the other limit, if its carbon can also become graphite with no barrier, which may be too easy, the precursor alone first goes on depositing at 475 °C in rev-vdW-DF2. Only bare C atoms and chains become graphite, so any other fragments can jam the face, and delay that by over 100 K.", "rev-vdW-DF2": 873.0, "optB88-vdW": 848.0}, {"member": "Ru(CO)5", "note": "Any metal from the precursor by itself grows at this compound face's rates, though it would soon cover the face, so such growth may be false. The precursor's carbon has no sink in the model's main runs, so any that stays shuts the face, and limits the growth by assumption. A lack of deposition by the precursor alone, or a window's upper end, is therefore no sign that it's stable. In the other limit, if its carbon can also become graphite with no barrier, which may be too easy, the precursor alone first goes on depositing at 425 °C in rev-vdW-DF2. Only bare C atoms and chains become graphite, so any other fragments can jam the face, and delay that by over 100 K.", "rev-vdW-DF2": 698.0, "r²SCAN+rVV10": 773.0, "optB88-vdW": 698.0, "RPBE": 798.0}, {"member": "Ru(EtCp)2", "note": "No temperature can be given in rev-vdW-DF2, r²SCAN+rVV10, optB88-vdW and RPBE. Its outcome depends on steps whose tops weren't found. The precursor's carbon has no sink in the model's main runs, so any that stays shuts the face, and limits the growth by assumption. A lack of deposition by the precursor alone, or a window's upper end, is therefore no sign that it's stable. In the other limit, if its carbon can also become graphite with no barrier, which may be too easy, the precursor alone still stops up to 650 °C in rev-vdW-DF2. Other residues, or fragments that don't reach bare C, can still shut the face, so that is no sign of stability either."}, {"member": "Ru(Me-amd)2(CO)2", "note": "No temperature can be given in RPBE. Its outcome depends on steps whose tops weren't found. Any metal from the precursor by itself grows at this compound face's rates, though it would soon cover the face, so such growth may be false. As the precursor lands, a ligand already lets go of much of its hold on the metal, so its binding includes that, and its first barriers aren't those of the whole molecule. Whether a search finds such a form is partly chance, and can make similar precursors' binding differ by over 2 eV. The precursor's carbon has no sink in the model's main runs, so any that stays shuts the face, and limits the growth by assumption. A lack of deposition by the precursor alone, or a window's upper end, is therefore no sign that it's stable. In the other limit, if its carbon can also become graphite with no barrier, which may be too easy, the precursor alone first goes on depositing at 400 °C in rev-vdW-DF2. Only bare C atoms and chains become graphite, so any other fragments can jam the face, and delay that by over 100 K.", "rev-vdW-DF2": 673.0, "r²SCAN+rVV10": 723.0, "optB88-vdW": 698.0}, {"member": "Ru(acac)2(CO)2", "note": "No temperature can be given in rev-vdW-DF2, r²SCAN+rVV10, optB88-vdW and RPBE. As the precursor lands, a ligand already lets go of much of its hold on the metal, so its binding includes that, and its first barriers aren't those of the whole molecule. Whether a search finds such a form is partly chance, and can make similar precursors' binding differ by over 2 eV. The precursor's carbon has no sink in the model's main runs, so any that stays shuts the face, and limits the growth by assumption. A lack of deposition by the precursor alone, or a window's upper end, is therefore no sign that it's stable. In the other limit, if its carbon can also become graphite with no barrier, which may be too easy, the precursor alone still stops up to 650 °C in rev-vdW-DF2. Other residues, or fragments that don't reach bare C, can still shut the face, so that is no sign of stability either. Near or below the simulated amounts of O*, DFT's layers rebuild the face or react, so their saturation is unsure, and a real face may go on reacting."}, {"member": "Ru(acac)3", "note": "No temperature can be given in rev-vdW-DF2, r²SCAN+rVV10, optB88-vdW and RPBE. The precursor's carbon has no sink in the model's main runs, so any that stays shuts the face, and limits the growth by assumption. A lack of deposition by the precursor alone, or a window's upper end, is therefore no sign that it's stable. In the other limit, if its carbon can also become graphite with no barrier, which may be too easy, the precursor alone still stops up to 650 °C in rev-vdW-DF2. Other residues, or fragments that don't reach bare C, can still shut the face, so that is no sign of stability either. Near or below the simulated amounts of O*, DFT's layers rebuild the face or react, so their saturation is unsure, and a real face may go on reacting."}, {"member": "Ru(chd)(CO)3", "note": "No temperature can be given in RPBE. Any metal from the precursor by itself grows at this compound face's rates, though it would soon cover the face, so such growth may be false. The precursor's carbon has no sink in the model's main runs, so any that stays shuts the face, and limits the growth by assumption. A lack of deposition by the precursor alone, or a window's upper end, is therefore no sign that it's stable. In the other limit, if its carbon can also become graphite with no barrier, which may be too easy, the precursor alone first goes on depositing at 425 °C in rev-vdW-DF2. Only bare C atoms and chains become graphite, so any other fragments can jam the face, and delay that by over 100 K.", "rev-vdW-DF2": 698.0, "r²SCAN+rVV10": 773.0, "optB88-vdW": 698.0}, {"member": "Ru(dmbd)(CO)3", "note": "No temperature can be given in RPBE. Any metal from the precursor by itself grows at this compound face's rates, though it would soon cover the face, so such growth may be false. The precursor's carbon has no sink in the model's main runs, so any that stays shuts the face, and limits the growth by assumption. A lack of deposition by the precursor alone, or a window's upper end, is therefore no sign that it's stable. In the other limit, if its carbon can also become graphite with no barrier, which may be too easy, the precursor alone first goes on depositing at 425 °C in rev-vdW-DF2. Only bare C atoms and chains become graphite, so any other fragments can jam the face, and delay that by over 100 K.", "rev-vdW-DF2": 698.0, "r²SCAN+rVV10": 773.0, "optB88-vdW": 698.0}, {"member": "Ru(tmm)(CO)3", "note": "With shared crowding, 698 K. Any metal from the precursor by itself grows at this compound face's rates, though it would soon cover the face, so such growth may be false. The precursor's carbon has no sink in the model's main runs, so any that stays shuts the face, and limits the growth by assumption. A lack of deposition by the precursor alone, or a window's upper end, is therefore no sign that it's stable. In the other limit, if its carbon can also become graphite with no barrier, which may be too easy, the precursor alone first goes on depositing at 400 °C in rev-vdW-DF2. Only bare C atoms and chains become graphite, so any other fragments can jam the face, and delay that by over 100 K.", "rev-vdW-DF2": 673.0, "r²SCAN+rVV10": 698.0, "optB88-vdW": 698.0, "RPBE": 823.0}, {"member": "Ru3(CO)12", "note": "Any metal from the precursor by itself grows at this compound face's rates, though it would soon cover the face, so such growth may be false. The precursor's carbon has no sink in the model's main runs, so any that stays shuts the face, and limits the growth by assumption. A lack of deposition by the precursor alone, or a window's upper end, is therefore no sign that it's stable. In the other limit, if its carbon can also become graphite with no barrier, which may be too easy, the precursor alone first goes on depositing at 425 °C in rev-vdW-DF2. Only bare C atoms and chains become graphite, so any other fragments can jam the face, and delay that by over 100 K.", "rev-vdW-DF2": 698.0, "r²SCAN+rVV10": 773.0, "optB88-vdW": 698.0, "RPBE": 798.0}, {"member": "RuCl4", "note": "Any metal from the precursor by itself grows at this compound face's rates, though it would soon cover the face, so such growth may be false. RuCl3 (which is assumed to be as volatile as RuI3) leaves as fast as its vapour pressure in the model allows at 400 to 600 °C in rev-vdW-DF2; 350 to 600 °C in r²SCAN+rVV10; 425 to 650 °C in optB88-vdW. That rate is an upper bound, and the pressure can be several powers of ten off, so any etching, onset or end of growth there is unsure. Each functional takes free RuCl4 at its own lowest spin, with 0 unpaired electrons in rev-vdW-DF2, but 4 in r²SCAN+rVV10. On the face they all began from rev-vdW-DF2's spin, so one that favours another may bind it too weakly, by up to several tenths of an eV.", "rev-vdW-DF2": 548.0, "optB88-vdW": 548.0, "RPBE": 473.0}, {"member": "RuCp2", "note": "No temperature can be given in rev-vdW-DF2, r²SCAN+rVV10, optB88-vdW and RPBE. The precursor's carbon has no sink in the model's main runs, so any that stays shuts the face, and limits the growth by assumption. A lack of deposition by the precursor alone, or a window's upper end, is therefore no sign that it's stable. In the other limit, if its carbon can also become graphite with no barrier, which may be too easy, the precursor alone first goes on depositing at 525 °C in rev-vdW-DF2. Only bare C atoms and chains become graphite, so any other fragments can jam the face, and delay that by over 100 K."}, {"member": "RuF5", "note": "None up to 923 K in rev-vdW-DF2, r²SCAN+rVV10, optB88-vdW and RPBE. AlF or AlF3 or RuF4 (which is assumed to be as volatile as RhF4) leaves as fast as its vapour pressure in the model allows at 375 °C in rev-vdW-DF2; 175 and 475 to 525 °C in r²SCAN+rVV10; 150 to 175 and 425 °C in optB88-vdW. That rate is an upper bound, and the pressure can be several powers of ten off, so any etching, onset or end of growth there is unsure. Near or below the simulated amounts of F*, DFT's layers rebuild the face or react, so their saturation is unsure, and a real face may go on reacting."}, {"member": "RuH2(PF3)4", "note": "None up to 923 K in RPBE. With shared crowding, 698 K. Any metal from the precursor by itself grows at this compound face's rates, though it would soon cover the face, so such growth may be false. AlF3 leaves as fast as its vapour pressure in the model allows at 425 °C in optB88-vdW. That rate is an upper bound, and the pressure can be several powers of ten off, so any etching, onset or end of growth there is unsure.", "rev-vdW-DF2": 673.0, "r²SCAN+rVV10": 723.0, "optB88-vdW": 798.0}, {"member": "RuO4", "note": "None up to 923 K in rev-vdW-DF2, r²SCAN+rVV10, optB88-vdW and RPBE. Near or below the simulated amounts of O*, DFT's layers rebuild the face or react, so their saturation is unsure, and a real face may go on reacting."}, {"member": "[RuCl2(CO)3]2", "note": "Any metal from the precursor by itself grows at this compound face's rates, though it would soon cover the face, so such growth may be false. The precursor's carbon has no sink in the model's main runs, so any that stays shuts the face, and limits the growth by assumption. A lack of deposition by the precursor alone, or a window's upper end, is therefore no sign that it's stable. In the other limit, if its carbon can also become graphite with no barrier, which may be too easy, the precursor alone first goes on depositing at 475 °C in rev-vdW-DF2. Only bare C atoms and chains become graphite, so any other fragments can jam the face, and delay that by over 100 K.", "rev-vdW-DF2": 748.0, "r²SCAN+rVV10": 798.0, "optB88-vdW": 798.0, "RPBE": 848.0}]}, {"quantity": "the lowest temperature at which one dose of the precursor by itself leaves a C atom a nm² in broken ligands, in K", "methods_and_checks": ["Our own mean-field simulations of thermal ALD on one face of the film, every 25 °C from 50 to 650 °C, with rate constants from plane-wave DFT: rev-vdW-DF2's structures and vibrations, and each functional's single points. Doses are 10 Pa of the precursor for 2 s and 100 Pa of each co-reactant for 10 s. optB88-vdW is close kin to rev-vdW-DF2, and RPBE has no dispersion, which can give a molecule a false barrier to landing. The model has only the film's own surface and buries free carbon only where a quantity says so, so it can miss the decomposition that ends a real window. It assumes that by-products never return, so that an uphill cycle can run, that a dose of Si or B limits itself, and that just one layer of a compound film can react in a cycle, and mixes freely. It also assumes that H and a co-reactant's own species don't crowd the precursor's, though in DFT's layers they do. Many windows rest on that, so a note gives rev-vdW-DF2's value with shared crowding where it differs. Each cycle has its own list of steps, whose choice can change a carbon-bearing precursor's growth hundreds of times, and decide whether there is any. A full layer can jam, since a step's products need their whole size in it, which can give a false lack of growth. Growth can be very sensitive to those sizes: making one residue 7% smaller cut one cycle's a hundredfold, and giving fragments that differ only in H their own sizes, in place of one, moved some onsets by over 200 K, in several functionals alike. Growth counts as the film's where it's near its composition, the precursor doesn't go on depositing with its residues, and no one foreign solid stays favoured, with over one atom a nm² of its foreign elements on the face, through all the doses (in unlimited growth, the precursor's) of the last cycle, or of most of the last ones where they swing. One usually is after some dose, so a real film may be impure. Growth doesn't count as self-limited where a longer dose of the precursor, or of a co-reactant with Al or Zn, was found to raise the deposit steeply, to several layers. All four functionals put every checked deposition from a halide, a carbonyl or RuO4 too far uphill, by about half of its enthalpy's mean size, so a lack of growth, or etching, may be false even where they agree. This model missed our pass mark against published processes (70% of each outcome right, and temperatures within 50 K, better than guessing their median and 75% in order). So did an earlier version, whose cases guided its changes. It ran at its own doses, on flat faces, and is fitted to no case, but wasn't built blind to any. Growth counted, self-limited or not, at any temperature that the paper tried, unless one foreign solid stayed favoured. The figures are rev-vdW-DF2's. Its new cases are too few for a pass. Of 6 processes that grew the metal, it grew it in 3, but all of those are just old cases with one more dose. In 6 that grew an oxide or a nitride, it grew no metal, but nothing else either. For 7 precursors, its temperatures of decomposition were a mean 219 K from the published ones (42% of the absolute temperature; +162 K with its sign), or 120 K (23%; +40 K) if their carbon can become graphite, against 85 K for guessing their median. Many of the published ones are only upper bounds, and one is disputed. On the old cases, which are no test of the changes, it grew the metal in 19 of the 24 that did (RPBE in 4, and rev-vdW-DF2 in 2 if every adsorbate crowds every other), and wrongly in 3 of the 11 that didn't. It was off by 78 K (16%; +58 K) in 18 lowest reported temperatures of growth, against 47 K for guessing, and by 267 K (50%; +255 K) in 8 of decomposition, or 126 K (24%; +37 K) with graphite, against 86 K. Temperatures outside 50 to 650 °C count as those ends, and without graphite 9 of the 15 precursors didn't decompose below 650 °C. Most of the processes that grew the metal burn the ligands of Ru, Rh or Ir, and none confirms the model's growth from a chloride, or of a silicide or an aluminide. The model also missed our pass mark on published processes for Co, Cu, Ni, Pt, W and four nitrides, with no silicide or aluminide among them. They were listed beforehand, but the model was then changed after runs on closely related cycles, and a few weren't calculated. In rev-vdW-DF2 it grew the metal in 13 of 15 that did (7 if every adsorbate crowds every other, and 4 in RPBE), though two of those were only a Cu precursor's own decomposition. The count stayed at 13 until more of nitrogen's steps were added, which made it 14, but that came after these results had been seen, so the gain is no test. It grew the metal in just 2 of 12 more that had been set aside as poorer tests. It grew a conducting nitride in 2 of 10 that did, and only from 450 °C. Of 28 that gave an oxide, another nitride or nothing, it wrongly grew the conductor in 11 (4 with that crowding), and nothing in 14. With O₂ or O₃ as the only co-reactant, all 12 processes of Co, Cu, Ni and W really gave oxides, but it gave the metal in 7. It was off by a mean 122 K (23% of the absolute temperature; +89 K with its sign) in 11 lowest reported temperatures of growth, most of all on the nitrides, against 79 K for guessing their median. In 11 temperatures of decomposition, many only bounds and none on Cu or Ni, it was off by 264 K (51%; +264 K), or 135 K (26%; +84 K) with graphite, against 66 K. Those figures count as 650 °C the 2 that didn't grow below that, and the 7 that didn't decompose (1 with graphite)."], "members": [{"member": "Ru(C6H6)(chd)", "note": "None up to 923 K in RPBE. Perhaps lower in rev-vdW-DF2 and optB88-vdW. Any metal from the precursor by itself grows at this compound face's rates, though it would soon cover the face, so such growth may be false. The precursor's carbon has no sink in the model's main runs, so any that stays shuts the face, and limits the growth by assumption. A lack of deposition by the precursor alone, or a window's upper end, is therefore no sign that it's stable. In the other limit, if its carbon can also become graphite with no barrier, which may be too easy, the precursor alone first goes on depositing at 475 °C in rev-vdW-DF2. Only bare C atoms and chains become graphite, so any other fragments can jam the face, and delay that by over 100 K.", "rev-vdW-DF2": 323.0, "r²SCAN+rVV10": 848.0, "optB88-vdW": 323.0}, {"member": "Ru(CO)5", "note": "None up to 923 K in rev-vdW-DF2, r²SCAN+rVV10, optB88-vdW and RPBE. Any metal from the precursor by itself grows at this compound face's rates, though it would soon cover the face, so such growth may be false. The precursor's carbon has no sink in the model's main runs, so any that stays shuts the face, and limits the growth by assumption. A lack of deposition by the precursor alone, or a window's upper end, is therefore no sign that it's stable. In the other limit, if its carbon can also become graphite with no barrier, which may be too easy, the precursor alone first goes on depositing at 425 °C in rev-vdW-DF2. Only bare C atoms and chains become graphite, so any other fragments can jam the face, and delay that by over 100 K."}, {"member": "Ru(EtCp)2", "note": "None up to 923 K in rev-vdW-DF2, r²SCAN+rVV10, optB88-vdW and RPBE. Its outcome depends on steps whose tops weren't found. The precursor's carbon has no sink in the model's main runs, so any that stays shuts the face, and limits the growth by assumption. A lack of deposition by the precursor alone, or a window's upper end, is therefore no sign that it's stable. In the other limit, if its carbon can also become graphite with no barrier, which may be too easy, the precursor alone still stops up to 650 °C in rev-vdW-DF2. Other residues, or fragments that don't reach bare C, can still shut the face, so that is no sign of stability either."}, {"member": "Ru(Me-amd)2(CO)2", "note": "None up to 923 K in RPBE. Its outcome depends on steps whose tops weren't found. Any metal from the precursor by itself grows at this compound face's rates, though it would soon cover the face, so such growth may be false. As the precursor lands, a ligand already lets go of much of its hold on the metal, so its binding includes that, and its first barriers aren't those of the whole molecule. Whether a search finds such a form is partly chance, and can make similar precursors' binding differ by over 2 eV. The precursor's carbon has no sink in the model's main runs, so any that stays shuts the face, and limits the growth by assumption. A lack of deposition by the precursor alone, or a window's upper end, is therefore no sign that it's stable. In the other limit, if its carbon can also become graphite with no barrier, which may be too easy, the precursor alone first goes on depositing at 400 °C in rev-vdW-DF2. Only bare C atoms and chains become graphite, so any other fragments can jam the face, and delay that by over 100 K.", "rev-vdW-DF2": 523.0, "optB88-vdW": 548.0}, {"member": "Ru(acac)2(CO)2", "note": "Perhaps lower in rev-vdW-DF2, r²SCAN+rVV10, optB88-vdW and RPBE. As the precursor lands, a ligand already lets go of much of its hold on the metal, so its binding includes that, and its first barriers aren't those of the whole molecule. Whether a search finds such a form is partly chance, and can make similar precursors' binding differ by over 2 eV. The precursor's carbon has no sink in the model's main runs, so any that stays shuts the face, and limits the growth by assumption. A lack of deposition by the precursor alone, or a window's upper end, is therefore no sign that it's stable. In the other limit, if its carbon can also become graphite with no barrier, which may be too easy, the precursor alone still stops up to 650 °C in rev-vdW-DF2. Other residues, or fragments that don't reach bare C, can still shut the face, so that is no sign of stability either. Near or below the simulated amounts of O*, DFT's layers rebuild the face or react, so their saturation is unsure, and a real face may go on reacting.", "rev-vdW-DF2": 323.0, "r²SCAN+rVV10": 323.0, "optB88-vdW": 323.0, "RPBE": 323.0}, {"member": "Ru(acac)3", "note": "Perhaps lower in rev-vdW-DF2, r²SCAN+rVV10 and optB88-vdW. The precursor's carbon has no sink in the model's main runs, so any that stays shuts the face, and limits the growth by assumption. A lack of deposition by the precursor alone, or a window's upper end, is therefore no sign that it's stable. In the other limit, if its carbon can also become graphite with no barrier, which may be too easy, the precursor alone still stops up to 650 °C in rev-vdW-DF2. Other residues, or fragments that don't reach bare C, can still shut the face, so that is no sign of stability either. Near or below the simulated amounts of O*, DFT's layers rebuild the face or react, so their saturation is unsure, and a real face may go on reacting.", "rev-vdW-DF2": 323.0, "r²SCAN+rVV10": 323.0, "optB88-vdW": 323.0, "RPBE": 348.0}, {"member": "Ru(chd)(CO)3", "note": "None up to 923 K in rev-vdW-DF2, r²SCAN+rVV10, optB88-vdW and RPBE. Any metal from the precursor by itself grows at this compound face's rates, though it would soon cover the face, so such growth may be false. The precursor's carbon has no sink in the model's main runs, so any that stays shuts the face, and limits the growth by assumption. A lack of deposition by the precursor alone, or a window's upper end, is therefore no sign that it's stable. In the other limit, if its carbon can also become graphite with no barrier, which may be too easy, the precursor alone first goes on depositing at 425 °C in rev-vdW-DF2. Only bare C atoms and chains become graphite, so any other fragments can jam the face, and delay that by over 100 K."}, {"member": "Ru(dmbd)(CO)3", "note": "None up to 923 K in RPBE. Any metal from the precursor by itself grows at this compound face's rates, though it would soon cover the face, so such growth may be false. The precursor's carbon has no sink in the model's main runs, so any that stays shuts the face, and limits the growth by assumption. A lack of deposition by the precursor alone, or a window's upper end, is therefore no sign that it's stable. In the other limit, if its carbon can also become graphite with no barrier, which may be too easy, the precursor alone first goes on depositing at 425 °C in rev-vdW-DF2. Only bare C atoms and chains become graphite, so any other fragments can jam the face, and delay that by over 100 K."}, {"member": "Ru(tmm)(CO)3", "note": "None up to 923 K in RPBE. With shared crowding, 673 K. Any metal from the precursor by itself grows at this compound face's rates, though it would soon cover the face, so such growth may be false. The precursor's carbon has no sink in the model's main runs, so any that stays shuts the face, and limits the growth by assumption. A lack of deposition by the precursor alone, or a window's upper end, is therefore no sign that it's stable. In the other limit, if its carbon can also become graphite with no barrier, which may be too easy, the precursor alone first goes on depositing at 400 °C in rev-vdW-DF2. Only bare C atoms and chains become graphite, so any other fragments can jam the face, and delay that by over 100 K.", "r²SCAN+rVV10": 698.0}, {"member": "Ru3(CO)12", "note": "None up to 923 K in rev-vdW-DF2, r²SCAN+rVV10, optB88-vdW and RPBE. Any metal from the precursor by itself grows at this compound face's rates, though it would soon cover the face, so such growth may be false. The precursor's carbon has no sink in the model's main runs, so any that stays shuts the face, and limits the growth by assumption. A lack of deposition by the precursor alone, or a window's upper end, is therefore no sign that it's stable. In the other limit, if its carbon can also become graphite with no barrier, which may be too easy, the precursor alone first goes on depositing at 425 °C in rev-vdW-DF2. Only bare C atoms and chains become graphite, so any other fragments can jam the face, and delay that by over 100 K."}, {"member": "RuCp2", "note": "None up to 923 K in RPBE. The precursor's carbon has no sink in the model's main runs, so any that stays shuts the face, and limits the growth by assumption. A lack of deposition by the precursor alone, or a window's upper end, is therefore no sign that it's stable. In the other limit, if its carbon can also become graphite with no barrier, which may be too easy, the precursor alone first goes on depositing at 525 °C in rev-vdW-DF2. Only bare C atoms and chains become graphite, so any other fragments can jam the face, and delay that by over 100 K.", "rev-vdW-DF2": 723.0, "r²SCAN+rVV10": 748.0, "optB88-vdW": 623.0}, {"member": "[RuCl2(CO)3]2", "note": "None up to 923 K in rev-vdW-DF2, r²SCAN+rVV10, optB88-vdW and RPBE. Any metal from the precursor by itself grows at this compound face's rates, though it would soon cover the face, so such growth may be false. The precursor's carbon has no sink in the model's main runs, so any that stays shuts the face, and limits the growth by assumption. A lack of deposition by the precursor alone, or a window's upper end, is therefore no sign that it's stable. In the other limit, if its carbon can also become graphite with no barrier, which may be too easy, the precursor alone first goes on depositing at 475 °C in rev-vdW-DF2. Only bare C atoms and chains become graphite, so any other fragments can jam the face, and delay that by over 100 K."}]}, {"quantity": "the lowest temperature at which the precursor by itself goes on depositing if its carbon can also become graphite with no barrier, in K", "methods_and_checks": ["Our own mean-field simulations of thermal ALD on one face of the film, every 25 °C from 50 to 650 °C, with rate constants from plane-wave DFT: rev-vdW-DF2's structures and vibrations, and each functional's single points. Doses are 10 Pa of the precursor for 2 s and 100 Pa of each co-reactant for 10 s. optB88-vdW is close kin to rev-vdW-DF2, and RPBE has no dispersion, which can give a molecule a false barrier to landing. The model has only the film's own surface and buries free carbon only where a quantity says so, so it can miss the decomposition that ends a real window. It assumes that by-products never return, so that an uphill cycle can run, that a dose of Si or B limits itself, and that just one layer of a compound film can react in a cycle, and mixes freely. It also assumes that H and a co-reactant's own species don't crowd the precursor's, though in DFT's layers they do. Many windows rest on that, so a note gives rev-vdW-DF2's value with shared crowding where it differs. Each cycle has its own list of steps, whose choice can change a carbon-bearing precursor's growth hundreds of times, and decide whether there is any. A full layer can jam, since a step's products need their whole size in it, which can give a false lack of growth. Growth can be very sensitive to those sizes: making one residue 7% smaller cut one cycle's a hundredfold, and giving fragments that differ only in H their own sizes, in place of one, moved some onsets by over 200 K, in several functionals alike. Growth counts as the film's where it's near its composition, the precursor doesn't go on depositing with its residues, and no one foreign solid stays favoured, with over one atom a nm² of its foreign elements on the face, through all the doses (in unlimited growth, the precursor's) of the last cycle, or of most of the last ones where they swing. One usually is after some dose, so a real film may be impure. Growth doesn't count as self-limited where a longer dose of the precursor, or of a co-reactant with Al or Zn, was found to raise the deposit steeply, to several layers. All four functionals put every checked deposition from a halide, a carbonyl or RuO4 too far uphill, by about half of its enthalpy's mean size, so a lack of growth, or etching, may be false even where they agree. This model missed our pass mark against published processes (70% of each outcome right, and temperatures within 50 K, better than guessing their median and 75% in order). So did an earlier version, whose cases guided its changes. It ran at its own doses, on flat faces, and is fitted to no case, but wasn't built blind to any. Growth counted, self-limited or not, at any temperature that the paper tried, unless one foreign solid stayed favoured. The figures are rev-vdW-DF2's. Its new cases are too few for a pass. Of 6 processes that grew the metal, it grew it in 3, but all of those are just old cases with one more dose. In 6 that grew an oxide or a nitride, it grew no metal, but nothing else either. For 7 precursors, its temperatures of decomposition were a mean 219 K from the published ones (42% of the absolute temperature; +162 K with its sign), or 120 K (23%; +40 K) if their carbon can become graphite, against 85 K for guessing their median. Many of the published ones are only upper bounds, and one is disputed. On the old cases, which are no test of the changes, it grew the metal in 19 of the 24 that did (RPBE in 4, and rev-vdW-DF2 in 2 if every adsorbate crowds every other), and wrongly in 3 of the 11 that didn't. It was off by 78 K (16%; +58 K) in 18 lowest reported temperatures of growth, against 47 K for guessing, and by 267 K (50%; +255 K) in 8 of decomposition, or 126 K (24%; +37 K) with graphite, against 86 K. Temperatures outside 50 to 650 °C count as those ends, and without graphite 9 of the 15 precursors didn't decompose below 650 °C. Most of the processes that grew the metal burn the ligands of Ru, Rh or Ir, and none confirms the model's growth from a chloride, or of a silicide or an aluminide. The model also missed our pass mark on published processes for Co, Cu, Ni, Pt, W and four nitrides, with no silicide or aluminide among them. They were listed beforehand, but the model was then changed after runs on closely related cycles, and a few weren't calculated. In rev-vdW-DF2 it grew the metal in 13 of 15 that did (7 if every adsorbate crowds every other, and 4 in RPBE), though two of those were only a Cu precursor's own decomposition. The count stayed at 13 until more of nitrogen's steps were added, which made it 14, but that came after these results had been seen, so the gain is no test. It grew the metal in just 2 of 12 more that had been set aside as poorer tests. It grew a conducting nitride in 2 of 10 that did, and only from 450 °C. Of 28 that gave an oxide, another nitride or nothing, it wrongly grew the conductor in 11 (4 with that crowding), and nothing in 14. With O₂ or O₃ as the only co-reactant, all 12 processes of Co, Cu, Ni and W really gave oxides, but it gave the metal in 7. It was off by a mean 122 K (23% of the absolute temperature; +89 K with its sign) in 11 lowest reported temperatures of growth, most of all on the nitrides, against 79 K for guessing their median. In 11 temperatures of decomposition, many only bounds and none on Cu or Ni, it was off by 264 K (51%; +264 K), or 135 K (26%; +84 K) with graphite, against 66 K. Those figures count as 650 °C the 2 that didn't grow below that, and the 7 that didn't decompose (1 with graphite)."], "members": [{"member": "Ru(C6H6)(chd)", "note": "No temperature can be given in r²SCAN+rVV10 and RPBE. Any metal from the precursor by itself grows at this compound face's rates, though it would soon cover the face, so such growth may be false. The precursor's carbon has no sink in the model's main runs, so any that stays shuts the face, and limits the growth by assumption. A lack of deposition by the precursor alone, or a window's upper end, is therefore no sign that it's stable. In the other limit, if its carbon can also become graphite with no barrier, which may be too easy, the precursor alone first goes on depositing at 475 °C in rev-vdW-DF2. Only bare C atoms and chains become graphite, so any other fragments can jam the face, and delay that by over 100 K.", "rev-vdW-DF2": 748.0, "optB88-vdW": 723.0}, {"member": "Ru(CO)5", "note": "Any metal from the precursor by itself grows at this compound face's rates, though it would soon cover the face, so such growth may be false. The precursor's carbon has no sink in the model's main runs, so any that stays shuts the face, and limits the growth by assumption. A lack of deposition by the precursor alone, or a window's upper end, is therefore no sign that it's stable. In the other limit, if its carbon can also become graphite with no barrier, which may be too easy, the precursor alone first goes on depositing at 425 °C in rev-vdW-DF2. Only bare C atoms and chains become graphite, so any other fragments can jam the face, and delay that by over 100 K.", "rev-vdW-DF2": 698.0, "r²SCAN+rVV10": 773.0, "optB88-vdW": 698.0, "RPBE": 798.0}, {"member": "Ru(EtCp)2", "note": "No temperature can be given in rev-vdW-DF2, r²SCAN+rVV10, optB88-vdW and RPBE. Its outcome depends on steps whose tops weren't found. The precursor's carbon has no sink in the model's main runs, so any that stays shuts the face, and limits the growth by assumption. A lack of deposition by the precursor alone, or a window's upper end, is therefore no sign that it's stable. In the other limit, if its carbon can also become graphite with no barrier, which may be too easy, the precursor alone still stops up to 650 °C in rev-vdW-DF2. Other residues, or fragments that don't reach bare C, can still shut the face, so that is no sign of stability either."}, {"member": "Ru(Me-amd)2(CO)2", "note": "No temperature can be given in RPBE. Its outcome depends on steps whose tops weren't found. Any metal from the precursor by itself grows at this compound face's rates, though it would soon cover the face, so such growth may be false. As the precursor lands, a ligand already lets go of much of its hold on the metal, so its binding includes that, and its first barriers aren't those of the whole molecule. Whether a search finds such a form is partly chance, and can make similar precursors' binding differ by over 2 eV. The precursor's carbon has no sink in the model's main runs, so any that stays shuts the face, and limits the growth by assumption. A lack of deposition by the precursor alone, or a window's upper end, is therefore no sign that it's stable. In the other limit, if its carbon can also become graphite with no barrier, which may be too easy, the precursor alone first goes on depositing at 400 °C in rev-vdW-DF2. Only bare C atoms and chains become graphite, so any other fragments can jam the face, and delay that by over 100 K.", "rev-vdW-DF2": 673.0, "r²SCAN+rVV10": 723.0, "optB88-vdW": 698.0}, {"member": "Ru(acac)2(CO)2", "note": "No temperature can be given in rev-vdW-DF2, r²SCAN+rVV10 and optB88-vdW. As the precursor lands, a ligand already lets go of much of its hold on the metal, so its binding includes that, and its first barriers aren't those of the whole molecule. Whether a search finds such a form is partly chance, and can make similar precursors' binding differ by over 2 eV. The precursor's carbon has no sink in the model's main runs, so any that stays shuts the face, and limits the growth by assumption. A lack of deposition by the precursor alone, or a window's upper end, is therefore no sign that it's stable. In the other limit, if its carbon can also become graphite with no barrier, which may be too easy, the precursor alone still stops up to 650 °C in rev-vdW-DF2. Other residues, or fragments that don't reach bare C, can still shut the face, so that is no sign of stability either. Near or below the simulated amounts of O*, DFT's layers rebuild the face or react, so their saturation is unsure, and a real face may go on reacting.", "RPBE": 898.0}, {"member": "Ru(acac)3", "note": "No temperature can be given in rev-vdW-DF2, r²SCAN+rVV10, optB88-vdW and RPBE. With shared crowding, 923 K. The precursor's carbon has no sink in the model's main runs, so any that stays shuts the face, and limits the growth by assumption. A lack of deposition by the precursor alone, or a window's upper end, is therefore no sign that it's stable. In the other limit, if its carbon can also become graphite with no barrier, which may be too easy, the precursor alone still stops up to 650 °C in rev-vdW-DF2. Other residues, or fragments that don't reach bare C, can still shut the face, so that is no sign of stability either. Near or below the simulated amounts of O*, DFT's layers rebuild the face or react, so their saturation is unsure, and a real face may go on reacting."}, {"member": "Ru(chd)(CO)3", "note": "No temperature can be given in RPBE. Any metal from the precursor by itself grows at this compound face's rates, though it would soon cover the face, so such growth may be false. The precursor's carbon has no sink in the model's main runs, so any that stays shuts the face, and limits the growth by assumption. A lack of deposition by the precursor alone, or a window's upper end, is therefore no sign that it's stable. In the other limit, if its carbon can also become graphite with no barrier, which may be too easy, the precursor alone first goes on depositing at 425 °C in rev-vdW-DF2. Only bare C atoms and chains become graphite, so any other fragments can jam the face, and delay that by over 100 K.", "rev-vdW-DF2": 698.0, "r²SCAN+rVV10": 773.0, "optB88-vdW": 698.0}, {"member": "Ru(dmbd)(CO)3", "note": "No temperature can be given in RPBE. Any metal from the precursor by itself grows at this compound face's rates, though it would soon cover the face, so such growth may be false. The precursor's carbon has no sink in the model's main runs, so any that stays shuts the face, and limits the growth by assumption. A lack of deposition by the precursor alone, or a window's upper end, is therefore no sign that it's stable. In the other limit, if its carbon can also become graphite with no barrier, which may be too easy, the precursor alone first goes on depositing at 425 °C in rev-vdW-DF2. Only bare C atoms and chains become graphite, so any other fragments can jam the face, and delay that by over 100 K.", "rev-vdW-DF2": 698.0, "r²SCAN+rVV10": 773.0, "optB88-vdW": 698.0}, {"member": "Ru(tmm)(CO)3", "note": "With shared crowding, 698 K. Any metal from the precursor by itself grows at this compound face's rates, though it would soon cover the face, so such growth may be false. The precursor's carbon has no sink in the model's main runs, so any that stays shuts the face, and limits the growth by assumption. A lack of deposition by the precursor alone, or a window's upper end, is therefore no sign that it's stable. In the other limit, if its carbon can also become graphite with no barrier, which may be too easy, the precursor alone first goes on depositing at 400 °C in rev-vdW-DF2. Only bare C atoms and chains become graphite, so any other fragments can jam the face, and delay that by over 100 K.", "rev-vdW-DF2": 673.0, "r²SCAN+rVV10": 698.0, "optB88-vdW": 698.0, "RPBE": 823.0}, {"member": "Ru3(CO)12", "note": "Any metal from the precursor by itself grows at this compound face's rates, though it would soon cover the face, so such growth may be false. The precursor's carbon has no sink in the model's main runs, so any that stays shuts the face, and limits the growth by assumption. A lack of deposition by the precursor alone, or a window's upper end, is therefore no sign that it's stable. In the other limit, if its carbon can also become graphite with no barrier, which may be too easy, the precursor alone first goes on depositing at 425 °C in rev-vdW-DF2. Only bare C atoms and chains become graphite, so any other fragments can jam the face, and delay that by over 100 K.", "rev-vdW-DF2": 698.0, "r²SCAN+rVV10": 773.0, "optB88-vdW": 698.0, "RPBE": 798.0}, {"member": "RuCp2", "note": "No temperature can be given in RPBE. The precursor's carbon has no sink in the model's main runs, so any that stays shuts the face, and limits the growth by assumption. A lack of deposition by the precursor alone, or a window's upper end, is therefore no sign that it's stable. In the other limit, if its carbon can also become graphite with no barrier, which may be too easy, the precursor alone first goes on depositing at 525 °C in rev-vdW-DF2. Only bare C atoms and chains become graphite, so any other fragments can jam the face, and delay that by over 100 K.", "rev-vdW-DF2": 798.0, "r²SCAN+rVV10": 848.0, "optB88-vdW": 748.0}, {"member": "[RuCl2(CO)3]2", "note": "Any metal from the precursor by itself grows at this compound face's rates, though it would soon cover the face, so such growth may be false. The precursor's carbon has no sink in the model's main runs, so any that stays shuts the face, and limits the growth by assumption. A lack of deposition by the precursor alone, or a window's upper end, is therefore no sign that it's stable. In the other limit, if its carbon can also become graphite with no barrier, which may be too easy, the precursor alone first goes on depositing at 475 °C in rev-vdW-DF2. Only bare C atoms and chains become graphite, so any other fragments can jam the face, and delay that by over 100 K.", "rev-vdW-DF2": 748.0, "r²SCAN+rVV10": 798.0, "optB88-vdW": 798.0, "RPBE": 848.0}], "agreement": {"all methods but RPBE": {"on_each_member's_sign": {"agree": 9, "disagree": 0}, "on_each_pair's_order": {"agree": 8, "disagree": 1, "too_close_to_tell": 27}}, "all methods": {"on_each_member's_sign": {"agree": 9, "disagree": 0}, "on_each_pair's_order": {"agree": 7, "disagree": 1, "too_close_to_tell": 28}}, "optB88-vdW against rev-vdW-DF2": {"on_each_member's_sign": {"agree": 9, "disagree": 0}, "on_each_pair's_order": {"agree": 12, "disagree": 1, "too_close_to_tell": 23}, "mean_difference": 2.78, "mean_absolute_difference_as_percent_of_the_mean_size": 2.7, "mean_absolute_difference_in_changes_between_members_as_percent_of_their_mean_size": 72.7}, "r²SCAN+rVV10 against rev-vdW-DF2": {"on_each_member's_sign": {"agree": 8, "disagree": 0}, "on_each_pair's_order": {"agree": 9, "disagree": 0, "too_close_to_tell": 19}, "mean_difference": 59.4, "mean_absolute_difference_as_percent_of_the_mean_size": 8.4, "mean_absolute_difference_in_changes_between_members_as_percent_of_their_mean_size": 46.0}, "RPBE against rev-vdW-DF2": {"on_each_member's_sign": {"agree": 4, "disagree": 0}, "on_each_pair's_order": {"agree": 2, "disagree": 0, "too_close_to_tell": 4}, "mean_difference": 112.0, "mean_absolute_difference_as_percent_of_the_mean_size": 16.0, "mean_absolute_difference_in_changes_between_members_as_percent_of_their_mean_size": 66.7}}}, {"quantity": "the width of the film's window of self-limited growth up to 400 °C, in K (25 for each temperature in it)", "methods_and_checks": ["Our own mean-field simulations of thermal ALD on one face of the film, every 25 °C from 50 to 650 °C, with rate constants from plane-wave DFT: rev-vdW-DF2's structures and vibrations, and each functional's single points. Doses are 10 Pa of the precursor for 2 s and 100 Pa of each co-reactant for 10 s. optB88-vdW is close kin to rev-vdW-DF2, and RPBE has no dispersion, which can give a molecule a false barrier to landing. The model has only the film's own surface and buries free carbon only where a quantity says so, so it can miss the decomposition that ends a real window. It assumes that by-products never return, so that an uphill cycle can run, that a dose of Si or B limits itself, and that just one layer of a compound film can react in a cycle, and mixes freely. It also assumes that H and a co-reactant's own species don't crowd the precursor's, though in DFT's layers they do. Many windows rest on that, so a note gives rev-vdW-DF2's value with shared crowding where it differs. Each cycle has its own list of steps, whose choice can change a carbon-bearing precursor's growth hundreds of times, and decide whether there is any. A full layer can jam, since a step's products need their whole size in it, which can give a false lack of growth. Growth can be very sensitive to those sizes: making one residue 7% smaller cut one cycle's a hundredfold, and giving fragments that differ only in H their own sizes, in place of one, moved some onsets by over 200 K, in several functionals alike. Growth counts as the film's where it's near its composition, the precursor doesn't go on depositing with its residues, and no one foreign solid stays favoured, with over one atom a nm² of its foreign elements on the face, through all the doses (in unlimited growth, the precursor's) of the last cycle, or of most of the last ones where they swing. One usually is after some dose, so a real film may be impure. Growth doesn't count as self-limited where a longer dose of the precursor, or of a co-reactant with Al or Zn, was found to raise the deposit steeply, to several layers. All four functionals put every checked deposition from a halide, a carbonyl or RuO4 too far uphill, by about half of its enthalpy's mean size, so a lack of growth, or etching, may be false even where they agree. This model missed our pass mark against published processes (70% of each outcome right, and temperatures within 50 K, better than guessing their median and 75% in order). So did an earlier version, whose cases guided its changes. It ran at its own doses, on flat faces, and is fitted to no case, but wasn't built blind to any. Growth counted, self-limited or not, at any temperature that the paper tried, unless one foreign solid stayed favoured. The figures are rev-vdW-DF2's. Its new cases are too few for a pass. Of 6 processes that grew the metal, it grew it in 3, but all of those are just old cases with one more dose. In 6 that grew an oxide or a nitride, it grew no metal, but nothing else either. For 7 precursors, its temperatures of decomposition were a mean 219 K from the published ones (42% of the absolute temperature; +162 K with its sign), or 120 K (23%; +40 K) if their carbon can become graphite, against 85 K for guessing their median. Many of the published ones are only upper bounds, and one is disputed. On the old cases, which are no test of the changes, it grew the metal in 19 of the 24 that did (RPBE in 4, and rev-vdW-DF2 in 2 if every adsorbate crowds every other), and wrongly in 3 of the 11 that didn't. It was off by 78 K (16%; +58 K) in 18 lowest reported temperatures of growth, against 47 K for guessing, and by 267 K (50%; +255 K) in 8 of decomposition, or 126 K (24%; +37 K) with graphite, against 86 K. Temperatures outside 50 to 650 °C count as those ends, and without graphite 9 of the 15 precursors didn't decompose below 650 °C. Most of the processes that grew the metal burn the ligands of Ru, Rh or Ir, and none confirms the model's growth from a chloride, or of a silicide or an aluminide. The model also missed our pass mark on published processes for Co, Cu, Ni, Pt, W and four nitrides, with no silicide or aluminide among them. They were listed beforehand, but the model was then changed after runs on closely related cycles, and a few weren't calculated. In rev-vdW-DF2 it grew the metal in 13 of 15 that did (7 if every adsorbate crowds every other, and 4 in RPBE), though two of those were only a Cu precursor's own decomposition. The count stayed at 13 until more of nitrogen's steps were added, which made it 14, but that came after these results had been seen, so the gain is no test. It grew the metal in just 2 of 12 more that had been set aside as poorer tests. It grew a conducting nitride in 2 of 10 that did, and only from 450 °C. Of 28 that gave an oxide, another nitride or nothing, it wrongly grew the conductor in 11 (4 with that crowding), and nothing in 14. With O₂ or O₃ as the only co-reactant, all 12 processes of Co, Cu, Ni and W really gave oxides, but it gave the metal in 7. It was off by a mean 122 K (23% of the absolute temperature; +89 K with its sign) in 11 lowest reported temperatures of growth, most of all on the nitrides, against 79 K for guessing their median. In 11 temperatures of decomposition, many only bounds and none on Cu or Ni, it was off by 264 K (51%; +264 K), or 135 K (26%; +84 K) with graphite, against 66 K. Those figures count as 650 °C the 2 that didn't grow below that, and the 7 that didn't decompose (1 with graphite)."], "members": [{"member": "Ru(C6H6)(chd)", "note": "Any metal from the precursor by itself grows at this compound face's rates, though it would soon cover the face, so such growth may be false. The precursor's carbon has no sink in the model's main runs, so any that stays shuts the face, and limits the growth by assumption. A lack of deposition by the precursor alone, or a window's upper end, is therefore no sign that it's stable. In the other limit, if its carbon can also become graphite with no barrier, which may be too easy, the precursor alone first goes on depositing at 475 °C in rev-vdW-DF2. Only bare C atoms and chains become graphite, so any other fragments can jam the face, and delay that by over 100 K.", "rev-vdW-DF2": 0.0, "r²SCAN+rVV10": 0.0, "optB88-vdW": 0.0, "RPBE": 0.0}, {"member": "Ru(CO)5", "note": "Any metal from the precursor by itself grows at this compound face's rates, though it would soon cover the face, so such growth may be false. The precursor's carbon has no sink in the model's main runs, so any that stays shuts the face, and limits the growth by assumption. A lack of deposition by the precursor alone, or a window's upper end, is therefore no sign that it's stable. In the other limit, if its carbon can also become graphite with no barrier, which may be too easy, the precursor alone first goes on depositing at 425 °C in rev-vdW-DF2. Only bare C atoms and chains become graphite, so any other fragments can jam the face, and delay that by over 100 K.", "rev-vdW-DF2": 0.0, "r²SCAN+rVV10": 0.0, "optB88-vdW": 0.0, "RPBE": 0.0}, {"member": "Ru(EtCp)2", "note": "Its outcome depends on steps whose tops weren't found. The precursor's carbon has no sink in the model's main runs, so any that stays shuts the face, and limits the growth by assumption. A lack of deposition by the precursor alone, or a window's upper end, is therefore no sign that it's stable. In the other limit, if its carbon can also become graphite with no barrier, which may be too easy, the precursor alone still stops up to 650 °C in rev-vdW-DF2. Other residues, or fragments that don't reach bare C, can still shut the face, so that is no sign of stability either.", "rev-vdW-DF2": 0.0, "r²SCAN+rVV10": 0.0, "optB88-vdW": 0.0, "RPBE": 0.0}, {"member": "Ru(Me-amd)2(CO)2", "note": "Its outcome depends on steps whose tops weren't found. Any metal from the precursor by itself grows at this compound face's rates, though it would soon cover the face, so such growth may be false. As the precursor lands, a ligand already lets go of much of its hold on the metal, so its binding includes that, and its first barriers aren't those of the whole molecule. Whether a search finds such a form is partly chance, and can make similar precursors' binding differ by over 2 eV. The precursor's carbon has no sink in the model's main runs, so any that stays shuts the face, and limits the growth by assumption. A lack of deposition by the precursor alone, or a window's upper end, is therefore no sign that it's stable. In the other limit, if its carbon can also become graphite with no barrier, which may be too easy, the precursor alone first goes on depositing at 400 °C in rev-vdW-DF2. Only bare C atoms and chains become graphite, so any other fragments can jam the face, and delay that by over 100 K.", "rev-vdW-DF2": 0.0, "r²SCAN+rVV10": 0.0, "optB88-vdW": 0.0, "RPBE": 0.0}, {"member": "Ru(acac)2(CO)2", "note": "As the precursor lands, a ligand already lets go of much of its hold on the metal, so its binding includes that, and its first barriers aren't those of the whole molecule. Whether a search finds such a form is partly chance, and can make similar precursors' binding differ by over 2 eV. The precursor's carbon has no sink in the model's main runs, so any that stays shuts the face, and limits the growth by assumption. A lack of deposition by the precursor alone, or a window's upper end, is therefore no sign that it's stable. In the other limit, if its carbon can also become graphite with no barrier, which may be too easy, the precursor alone still stops up to 650 °C in rev-vdW-DF2. Other residues, or fragments that don't reach bare C, can still shut the face, so that is no sign of stability either. Near or below the simulated amounts of O*, DFT's layers rebuild the face or react, so their saturation is unsure, and a real face may go on reacting.", "rev-vdW-DF2": 0.0, "r²SCAN+rVV10": 0.0, "optB88-vdW": 0.0, "RPBE": 0.0}, {"member": "Ru(acac)3", "note": "The precursor's carbon has no sink in the model's main runs, so any that stays shuts the face, and limits the growth by assumption. A lack of deposition by the precursor alone, or a window's upper end, is therefore no sign that it's stable. In the other limit, if its carbon can also become graphite with no barrier, which may be too easy, the precursor alone still stops up to 650 °C in rev-vdW-DF2. Other residues, or fragments that don't reach bare C, can still shut the face, so that is no sign of stability either. Near or below the simulated amounts of O*, DFT's layers rebuild the face or react, so their saturation is unsure, and a real face may go on reacting.", "rev-vdW-DF2": 0.0, "r²SCAN+rVV10": 0.0, "optB88-vdW": 0.0, "RPBE": 0.0}, {"member": "Ru(chd)(CO)3", "note": "Any metal from the precursor by itself grows at this compound face's rates, though it would soon cover the face, so such growth may be false. The precursor's carbon has no sink in the model's main runs, so any that stays shuts the face, and limits the growth by assumption. A lack of deposition by the precursor alone, or a window's upper end, is therefore no sign that it's stable. In the other limit, if its carbon can also become graphite with no barrier, which may be too easy, the precursor alone first goes on depositing at 425 °C in rev-vdW-DF2. Only bare C atoms and chains become graphite, so any other fragments can jam the face, and delay that by over 100 K.", "rev-vdW-DF2": 0.0, "r²SCAN+rVV10": 0.0, "optB88-vdW": 0.0, "RPBE": 0.0}, {"member": "Ru(dmbd)(CO)3", "note": "Any metal from the precursor by itself grows at this compound face's rates, though it would soon cover the face, so such growth may be false. The precursor's carbon has no sink in the model's main runs, so any that stays shuts the face, and limits the growth by assumption. A lack of deposition by the precursor alone, or a window's upper end, is therefore no sign that it's stable. In the other limit, if its carbon can also become graphite with no barrier, which may be too easy, the precursor alone first goes on depositing at 425 °C in rev-vdW-DF2. Only bare C atoms and chains become graphite, so any other fragments can jam the face, and delay that by over 100 K.", "rev-vdW-DF2": 0.0, "r²SCAN+rVV10": 0.0, "optB88-vdW": 0.0, "RPBE": 0.0}, {"member": "Ru(tmm)(CO)3", "note": "Any metal from the precursor by itself grows at this compound face's rates, though it would soon cover the face, so such growth may be false. The precursor's carbon has no sink in the model's main runs, so any that stays shuts the face, and limits the growth by assumption. A lack of deposition by the precursor alone, or a window's upper end, is therefore no sign that it's stable. In the other limit, if its carbon can also become graphite with no barrier, which may be too easy, the precursor alone first goes on depositing at 400 °C in rev-vdW-DF2. Only bare C atoms and chains become graphite, so any other fragments can jam the face, and delay that by over 100 K.", "rev-vdW-DF2": 0.0, "r²SCAN+rVV10": 0.0, "optB88-vdW": 0.0, "RPBE": 0.0}, {"member": "Ru3(CO)12", "note": "Any metal from the precursor by itself grows at this compound face's rates, though it would soon cover the face, so such growth may be false. The precursor's carbon has no sink in the model's main runs, so any that stays shuts the face, and limits the growth by assumption. A lack of deposition by the precursor alone, or a window's upper end, is therefore no sign that it's stable. In the other limit, if its carbon can also become graphite with no barrier, which may be too easy, the precursor alone first goes on depositing at 425 °C in rev-vdW-DF2. Only bare C atoms and chains become graphite, so any other fragments can jam the face, and delay that by over 100 K.", "rev-vdW-DF2": 0.0, "r²SCAN+rVV10": 0.0, "optB88-vdW": 0.0, "RPBE": 0.0}, {"member": "RuCl4", "note": "With shared crowding, 0 K. At 300 °C rev-vdW-DF2 favours solid C after Al(CH3)3, by 1.00 eV an atom. The model keeps such atoms on top, for another dose to remove, so a real film may be less pure, or that solid. Any metal from the precursor by itself grows at this compound face's rates, though it would soon cover the face, so such growth may be false. RuCl3 (which is assumed to be as volatile as RuI3) leaves as fast as its vapour pressure in the model allows at 400 to 600 °C in rev-vdW-DF2; 350 to 600 °C in r²SCAN+rVV10; 425 to 650 °C in optB88-vdW. That rate is an upper bound, and the pressure can be several powers of ten off, so any etching, onset or end of growth there is unsure. Each functional takes free RuCl4 at its own lowest spin, with 0 unpaired electrons in rev-vdW-DF2, but 4 in r²SCAN+rVV10. On the face they all began from rev-vdW-DF2's spin, so one that favours another may bind it too weakly, by up to several tenths of an eV. In rev-vdW-DF2 at 325 to 400 °C a dose converts or removes nearly all of the main solid in the one layer within reach, so with a deeper reach it might go on.", "r²SCAN+rVV10": 0.0, "optB88-vdW": 0.0, "RPBE": 0.0}, {"member": "RuCp2", "note": "The precursor's carbon has no sink in the model's main runs, so any that stays shuts the face, and limits the growth by assumption. A lack of deposition by the precursor alone, or a window's upper end, is therefore no sign that it's stable. In the other limit, if its carbon can also become graphite with no barrier, which may be too easy, the precursor alone first goes on depositing at 525 °C in rev-vdW-DF2. Only bare C atoms and chains become graphite, so any other fragments can jam the face, and delay that by over 100 K.", "rev-vdW-DF2": 0.0, "r²SCAN+rVV10": 0.0, "optB88-vdW": 0.0, "RPBE": 0.0}, {"member": "RuF5", "note": "With shared crowding, 0 K. At 300 °C rev-vdW-DF2 favours solid AlF3 after RuF5, by 1.85 eV an atom; and C after Al(CH3)3, by 1.00 eV an atom. The model keeps such atoms on top, for another dose to remove, so a real film may be less pure, or that solid. AlF or AlF3 or RuF4 (which is assumed to be as volatile as RhF4) leaves as fast as its vapour pressure in the model allows at 375 to 475 °C in rev-vdW-DF2; 150 to 175, 225 and 450 to 650 °C in r²SCAN+rVV10; 150 to 175, 400 to 425 and 475 to 550 °C in optB88-vdW. That rate is an upper bound, and the pressure can be several powers of ten off, so any etching, onset or end of growth there is unsure. In rev-vdW-DF2 at 300 °C more of the metal goes into Ru2Al3 than into RuAl. It counts as the film because the whole deposit is within 9 at.% of its composition. At 400 °C in rev-vdW-DF2 the cycles don't settle, but swing, and their mean is given. Such swings need the model's uniform layer, and may not be real. In rev-vdW-DF2 at 300 to 400 °C a dose converts or removes nearly all of the main solid in the one layer within reach, so with a deeper reach it might go on. Near or below the simulated amounts of F*, DFT's layers rebuild the face or react, so their saturation is unsure, and a real face may go on reacting.", "r²SCAN+rVV10": 0.0, "RPBE": 0.0}, {"member": "RuH2(PF3)4", "note": "Any metal from the precursor by itself grows at this compound face's rates, though it would soon cover the face, so such growth may be false. AlF3 leaves as fast as its vapour pressure in the model allows at 425 °C in optB88-vdW. That rate is an upper bound, and the pressure can be several powers of ten off, so any etching, onset or end of growth there is unsure.", "rev-vdW-DF2": 0.0, "r²SCAN+rVV10": 0.0, "optB88-vdW": 0.0, "RPBE": 0.0}, {"member": "RuO4", "note": "Near or below the simulated amounts of O*, DFT's layers rebuild the face or react, so their saturation is unsure, and a real face may go on reacting.", "rev-vdW-DF2": 0.0, "r²SCAN+rVV10": 0.0, "optB88-vdW": 0.0, "RPBE": 0.0}, {"member": "[RuCl2(CO)3]2", "note": "Any metal from the precursor by itself grows at this compound face's rates, though it would soon cover the face, so such growth may be false. The precursor's carbon has no sink in the model's main runs, so any that stays shuts the face, and limits the growth by assumption. A lack of deposition by the precursor alone, or a window's upper end, is therefore no sign that it's stable. In the other limit, if its carbon can also become graphite with no barrier, which may be too easy, the precursor alone first goes on depositing at 475 °C in rev-vdW-DF2. Only bare C atoms and chains become graphite, so any other fragments can jam the face, and delay that by over 100 K. In rev-vdW-DF2 at 350 to 375 °C a dose converts or removes nearly all of the main solid in the one layer within reach, so with a deeper reach it might go on.", "rev-vdW-DF2": 0.0, "r²SCAN+rVV10": 0.0, "optB88-vdW": 0.0, "RPBE": 0.0}]}]}